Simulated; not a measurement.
{"property": "ideal shear strength", "host": "Sb2Te3", "host_structure": "tetradymite", "load": "shear on (0 0 0 1) along [1 -1 0 0]", "series": ["Ideal strengths of tetradymite Sb2Te3", "The ideal strength of tetradymite crystals in shear on (0 0 0 1) along [1 -1 0 0]"], "definition": "The crystal's (0 0 0 1) planes, whose normal is z, are sheared evenly towards [1 -1 0 0], which is x, with its atoms and the other five stresses relaxed. The ideal strength is the first peak of the true stress against the engineering strain, along a path that keeps the cell's periodicity and the symmetry that the load leaves. It is an upper bound for a crystal with no defects, and real ones usually fail far below it.", "method": "r²SCAN+rVV10, rev-vdW-DF2 and optB88-vdW each relaxed the crystal and followed its own path, in VASP 6.6.1 (a patched build), in a cell of 5 atoms with 864 k-points and Gaussian smearing of 0.1 eV. All values are from plane waves to 600 eV and the PAW datasets Sb_d_GW and Te (but Te_sv_GW in rev-vdW-DF2 and Te_sv_GW in optB88-vdW). Stresses were corrected for the basis's Pulay stress. An optimiser of ours relaxed whatever the load's symmetry leaves free, until what was left should change the stress by about 1% or 0.02 GPa, though a point, even the peak, can be some 6% high where the crystal is about to give way. The highest point was then nudged, within that symmetry, and relaxed again more tightly. A fall of under 2% or 0.03 GPa isn't counted as a peak. The peak is the highest calculated point, so its strain can be off by half a step, and its stress can be about 2% low. The runs had no spin, and at the highest stress a start from parallel moments found no lower state. r²SCAN+rVV10's path was tested near its highest stress, and further back if it was unstable there. The test took the phonons by finite displacements (Phonopy), at the 4 wavevectors of a supercell of 20 atoms with 30 k-points, and long waves in every direction from the elastic constants under that stress. It misses instabilities at other wavevectors, and any that has healed by that strain. Wavevectors are in the conventional cell's reciprocal vectors. Gaps are those on the k-mesh. There is no spin–orbit coupling, zero-point motion or temperature.", "known_errors": "On the cases calculated so far, the main method missed its check against published measurements, most of them taken from abstracts or at second hand: a crystal's lowest limit in shear differed from the stress at an indenter's first pop-in by 38% (1.9 GPa) at the median of 22 crystals, and was the higher in 12, and the order was right in 83% of the pairs whose measurements differ by over 30%. In a sample of cases, a finer k-mesh with less smearing moved most peaks by under 1%, but several metals' by up to 7%. Where a curve pauses, the mesh can also decide whether that pause counts as the first peak, and so change the value severalfold. Single points in a second code, our DFT code, on the same structures gave most peak stresses within 2%, and all over 1 GPa within 6%. ", "peak_stress_GPa": {"r2SCAN+rVV10": 0.49, "rev-vdW-DF2": 0.62, "optB88-vdW": 0.55}, "agreement": "The methods span 0.13 GPa, or 23% of their mean size.", "strain_at_the_peak_percent": {"r2SCAN+rVV10": 5.2, "rev-vdW-DF2": 5.2, "optB88-vdW": 5.2}, "how_the_path_ends": {"r2SCAN+rVV10, rev-vdW-DF2 and optB88-vdW": "The stress passes through a smooth peak."}, "earlier_instability": "In r²SCAN+rVV10 no tested phonon or long wave is clearly unstable at a strain of 4.4%, where the stress is 96% of its highest.", "peak_stress_over_modulus_under_this_load_r2SCAN+rVV10": 0.03, "unstrained_crystal": {"space_group": "R-3m (166)", "conventional_cell_to_which_the_indices_refer": {"r2SCAN+rVV10": {"a_ang": 4.292, "c_ang": 31.008, "gamma": 120.0}, "rev-vdW-DF2": {"a_ang": 4.323, "c_ang": 30.561, "gamma": 120.0}, "optB88-vdW": {"a_ang": 4.349, "c_ang": 30.834, "gamma": 120.0}}, "modulus_under_this_load_from_the_elastic_constants_r2SCAN+rVV10_GPa": 16.4, "the_same_from_a_parabola_through_the_path's_first_three_points_r2SCAN+rVV10_GPa": 18.3, "structure_r2SCAN+rVV10": {"cell_ang": [[1.239, 2.146, 10.336], [-2.478, 0.0, 10.336], [1.239, -2.146, 10.336]], "atoms_ang": ["Sb 0.000 0.000 12.316", "Sb 0.000 0.000 18.692", "Te 0.000 0.000 0.000", "Te 0.000 0.000 6.656", "Te 0.000 0.000 24.352"]}}, "path_r2SCAN+rVV10": {"columns": ["strain_percent", "stress_GPa", "energy_meV_per_atom", "volume_change_percent", "strain_along_z_percent", "the_Sb–Te_bond_that_stretches_most_ang", "space_between_layers_ang", "gap_eV"], "rows": ["0.0 | 0.0 | 0.0 | 0.0 | 0.0 | 3.005 | 2.976 | 0.28", "1.4 | 0.22 | 0.3 | 0.0 | 0.0 | 3.004 | 2.979 | 0.28", "3.5 | 0.43 | 1.8 | 0.3 | 0.4 | 3.007 | 3.016 | 0.29", "4.4 | 0.47 | 2.6 | 0.5 | 0.7 | 3.006 | 3.045 | 0.3", "5.2 | 0.49 | 3.5 | 0.7 | 1.0 | 3.007 | 3.071 | 0.3", "6.1 | 0.47 | 4.3 | 1.0 | 1.3 | 3.006 | 3.1 | 0.31", "7.0 | 0.45 | 5.2 | 1.2 | 1.6 | 3.006 | 3.131 | 0.33"]}, "tests_of_stability_r2SCAN+rVV10": {"columns": ["strain_percent", "lowest_phonon", "stiffness_of_the_softest_long_wave_GPa"], "rows": ["4.4 | 0.90 THz at q = (0.5, -0.5, 1) | 3.1"]}, "path_rev-vdW-DF2_strain_percent_and_stress_GPa": "0.0 0.0; 1.4 0.26; 3.5 0.52; 4.4 0.59; 5.2 0.62; 6.1 0.61; 7.0 0.58", "path_optB88-vdW_strain_percent_and_stress_GPa": "0.0 0.0; 1.4 0.24; 3.5 0.46; 4.4 0.52; 5.2 0.55; 5.7 0.55; 6.1 0.53; 7.0 0.52", "at_the_highest_stress_r2SCAN+rVV10": {"space_group": "C2/m (12)", "stresses_xx_yy_zz_yz_xz_xy_GPa_tension_positive": [0.0, 0.0, 0.0, 0.0, 0.49, 0.0], "bonds_in_the_cell_with_their_lengths_unstrained_and_here_ang": ["2 Sb–Te: 3.00 to 3.01", "6 Sb–Te: 3.17 to 3.17", "4 Sb–Te: 3.00 to 3.00"], "structure": {"cell_ang": [[1.772, 2.158, 10.438], [-1.915, 0.0, 10.438], [1.772, -2.158, 10.438]], "atoms_ang": ["Sb 0.562 0.000 12.420", "Sb 1.066 0.000 18.895", "Te 0.000 0.000 0.000", "Te 0.502 0.000 6.755", "Te 1.126 0.000 24.560"]}}, "run_times": ["r²SCAN+rVV10 relaxation of the crystal, in VASP (5 atoms): 4,817 s on 16 vCPUs (Intel Xeon).", "r²SCAN+rVV10 relaxations along the path, in VASP, 6 runs (5 atoms): 1,240 to 3,146 s each on 16 vCPUs (AMD EPYC).", "r²SCAN+rVV10 single point at the peak, and a trial of moments, in VASP (5 atoms): 3,906 s on 16 vCPUs (AMD EPYC).", "r²SCAN+rVV10 phonons and stiffness of the unstrained crystal, in VASP (20 atoms): 12,957 s on 32 vCPUs (AMD EPYC).", "r²SCAN+rVV10 phonons and stiffness of the strained crystal, in VASP (20 atoms): 7,425 s on 32 vCPUs (AMD EPYC).", "rev-vdW-DF2 relaxation of the crystal, in VASP (5 atoms): 3,486 s on 16 vCPUs (AMD EPYC).", "rev-vdW-DF2 relaxations along the path, in VASP, 7 runs (5 atoms): 1,399 to 3,743 s each on 16 vCPUs (AMD EPYC, Intel Xeon).", "optB88-vdW relaxation of the crystal, in VASP (5 atoms): 3,812 s on 16 vCPUs (AMD EPYC).", "optB88-vdW relaxations along the path, in VASP, 8 runs (5 atoms): 1,313 to 5,663 s each on 16 vCPUs (AMD EPYC, Intel Xeon)."]}